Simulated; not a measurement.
{"formula": "InTaF6", "space_group": "P1", "property": "infrared spectrum", "method": {"name": "r²SCAN, from the harmonic vibrations at Γ and the Born charges", "program": "dft", "known_error": "In our tests of r²SCAN on 200 measured infrared and Raman lines of 41 crystals, half of the frequencies were within 1.6% and nine in ten within 7%, soft ones worst, but no intensity was compared with a measurement."}, "notes": ["By symmetry, the optical modes are 21A, seen in both Raman and infrared spectra.", "Only a few kinds of bond are examined in naming a mode's motion, so it may also stretch others.", "The lines are at their harmonic, transverse frequencies. Stability away from Γ wasn't calculated. Intensities are areas, averaged over directions and for a mole of the formula as it's written. A relative one has the largest as 100. Only the main shares of the kinetic energy are given.", "The values leave out spin–orbit coupling.", "The remaining notes are on the crystal's structure and ground state.", "The gap of a halide in r²SCAN is typically 25 to 35% too narrow, by our tests.", "With spin–orbit coupling a gap in r²SCAN is usually too narrow, so it needn't be nearer the real one than the gap without."], "caution": "Some of these results are doubtful; see the notes after them.", "structure": {"cell": {"a": 5.101, "b": 5.101, "c": 5.106, "alpha": 95.93, "beta": 95.88, "gamma": 95.68}, "sites": [["In", "1a", 0, 0, 0], ["Ta", "1a", 0.5097, 0.5145, 0.4759], ["F", "1a", 0.1985, 0.3135, 0.5531], ["F", "1a", 0.3128, 0.6034, 0.1644], ["F", "1a", 0.4264, 0.8262, 0.6745], ["F", "1a", 0.597, 0.2031, 0.2762], ["F", "1a", 0.7113, 0.4345, 0.787], ["F", "1a", 0.8211, 0.7119, 0.3859]], "relaxed_in": "r²SCAN", "starting_structure": "a guess, made by putting other elements into another crystal's structure, and relaxing or resizing it with learned potentials"}, "values": {"infrared_active_lines": 21, "strongest_line_cm-1": 550, "its_intensity_km_per_mol": 630, "total_intensity_km_per_mol": 2531, "highest_polar_longitudinal_frequency_cm-1": 681, "lines": [{"frequency_cm-1": 6, "symmetry": "A", "relative_intensity": 13, "raman_active": true, "kinetic_energy": "In 70%, F 17%"}, {"frequency_cm-1": 21, "symmetry": "A", "relative_intensity": 12, "raman_active": true, "kinetic_energy": "In 70%, F 18%"}, {"frequency_cm-1": 46, "symmetry": "A", "relative_intensity": 11, "raman_active": true, "kinetic_energy": "In 70%, F 20%"}, {"frequency_cm-1": 77, "symmetry": "A", "relative_intensity": 0, "raman_active": true, "kinetic_energy": "F 99%", "motion": "turns TaF₆ groups"}, {"frequency_cm-1": 78, "symmetry": "A", "relative_intensity": 0, "raman_active": true, "kinetic_energy": "F 100%", "motion": "turns TaF₆ groups"}, {"frequency_cm-1": 85, "symmetry": "A", "relative_intensity": 0, "raman_active": true, "kinetic_energy": "F 99%", "motion": "turns TaF₆ groups"}, {"frequency_cm-1": 132, "symmetry": "A", "relative_intensity": 0, "raman_active": true, "kinetic_energy": "F 98%", "motion": "bends TaF₆ groups"}, {"frequency_cm-1": 133, "symmetry": "A", "relative_intensity": 0, "raman_active": true, "kinetic_energy": "F 99%", "motion": "bends TaF₆ groups"}, {"frequency_cm-1": 148, "symmetry": "A", "relative_intensity": 0, "raman_active": true, "kinetic_energy": "F 100%", "motion": "bends TaF₆ groups"}, {"frequency_cm-1": 193, "symmetry": "A", "relative_intensity": 19, "raman_active": true, "kinetic_energy": "F 72%, Ta 27%", "motion": "bends TaF₆ groups"}, {"frequency_cm-1": 193, "symmetry": "A", "relative_intensity": 19, "raman_active": true, "kinetic_energy": "F 72%, Ta 27%", "motion": "bends TaF₆ groups"}, {"frequency_cm-1": 207, "symmetry": "A", "relative_intensity": 25, "raman_active": true, "kinetic_energy": "F 69%, Ta 29%", "motion": "bends TaF₆ groups"}, {"frequency_cm-1": 259, "symmetry": "A", "relative_intensity": 0, "raman_active": true, "kinetic_energy": "F 100%", "motion": "bends TaF₆ groups"}, {"frequency_cm-1": 280, "symmetry": "A", "relative_intensity": 0, "raman_active": true, "kinetic_energy": "F 100%", "motion": "bends TaF₆ groups"}, {"frequency_cm-1": 280, "symmetry": "A", "relative_intensity": 0, "raman_active": true, "kinetic_energy": "F 100%", "motion": "bends TaF₆ groups"}, {"frequency_cm-1": 542, "symmetry": "A", "relative_intensity": 81, "raman_active": true, "kinetic_energy": "F 88%", "motion": "stretches Ta–F antisymmetrically"}, {"frequency_cm-1": 548, "symmetry": "A", "relative_intensity": 94, "raman_active": true, "kinetic_energy": "F 86%", "motion": "stretches Ta–F antisymmetrically"}, {"frequency_cm-1": 550, "symmetry": "A", "relative_intensity": 100, "raman_active": true, "kinetic_energy": "F 84%, Ta 15%", "motion": "stretches Ta–F antisymmetrically"}, {"frequency_cm-1": 573, "symmetry": "A", "relative_intensity": 7, "raman_active": true, "kinetic_energy": "F 99%", "motion": "stretches Ta–F antisymmetrically"}, {"frequency_cm-1": 576, "symmetry": "A", "relative_intensity": 19, "raman_active": true, "kinetic_energy": "F 97%", "motion": "stretches Ta–F antisymmetrically"}, {"frequency_cm-1": 681, "symmetry": "A", "relative_intensity": 0, "raman_active": true, "kinetic_energy": "F 100%", "motion": "stretches Ta–F symmetrically"}]}, "ground_state": {"method": "r²SCAN", "program": "dft", "energy_above_hull_meV_per_atom": 0, "magnetic_order": "none"}, "notes_on_the_results": {"notes": ["The second strongest line, at 548 cm⁻¹, is 94% as strong as the strongest, so a small error could make them change places.", "The Born charges, as means over directions and each element's atoms, are 1.88 for In, 5.60 for Ta and −1.25 for F. A line's dipole needn't follow from the mean Born charges, since their principal values run from −2.38 to −0.59 for F.", "The polar mode at 6 cm⁻¹ is so soft that a small error in the forces would move it far.", "The lowest vibration at Γ, at 6 cm⁻¹, is too near zero to tell whether the crystal would distort.", "The stiffness against its softest strain is too small, or too uncertain, to tell whether the structure is mechanically stable."]}, "run_times": {"this_property": ["r²SCAN DFPT Γ-point phonons, permittivity and Born charges with their ground state (8 atoms, 90 k-points, further k-points of its own for the field's response): 32 s on 16 vCPUs (Intel Xeon)."]}}